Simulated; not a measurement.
{"series": "Local modes of an interstitial atom in monoclinic HfO₂", "what_changes": "the atom, with its charge", "about": "These values are gathered from the members' own records, and the series may have further members that aren't given here. A pair of members is compared in the methods that have both. The methods disagree on it if two put it in opposite orders, each by more than any stated margin, and it's otherwise too close to tell if one is within that margin. Signs are counted likewise. A percentage is null where the mean size is within the margin. Agreement between methods doesn't show that they're right.", "quantities": [{"quantity": "the harmonic wavenumber of the highest local vibrational mode of the defect's light atoms and their neighbours, in cm⁻¹", "methods_and_checks": [{"for": ["H_i(+1)", "H_i(-1)"], "about": "Plane-wave PAW DFT in VASP, by finite displacements, in cells of 64 to 224 sites. Each method relaxes the defect itself, on one fixed lattice. A mode counts as local only outside the host's phonon bands, so a defect with none may still vibrate faster than one whose mode lies in a gap between them. Another method's value is for the mode that is highest in r²SCAN, though it may not be that method's own highest. It's r²SCAN's value times their ratio, which may be from a smaller cell or fewer k-points. A small v is a vacancy. For modes of H, r²SCAN passed a check against 43 measured lines, mostly stretches, in Si, Ge, III–V and II–VI compounds and oxides. Taking the anharmonic fundamental where one is given, it was 3.3% off on average and 12% at worst, and its changes between defects in one host were 15% off, with the right sign in all 61 that were over 3%. Ten of those stretches have only a harmonic value, which was 5% too high on average. With the same anharmonic shifts, HSE06 was about 4% off (mostly too high), PBEsol 6% (mostly too low) and RPBE 3%."}, {"for": ["Li_i(+1)", "B_i(+1)", "B_i(+3)", "B_i(-1)", "C_i(+1)", "C_i(+2)", "C_i(+4)", "N_i(+1)", "N_i(+2)", "N_i(+3)", "N_i(-1)", "N_i(0)", "O_i(+2)", "O_i(-2)", "O_i(0)", "F_i(-1)"], "about": "Plane-wave PAW DFT in VASP, by finite displacements, in cells of 64 to 224 sites. Each method relaxes the defect itself, on one fixed lattice. A mode counts as local only outside the host's phonon bands, so a defect with none may still vibrate faster than one whose mode lies in a gap between them. Another method's value is for the mode that is highest in r²SCAN, though it may not be that method's own highest. It's r²SCAN's value times their ratio, which may be from a smaller cell or fewer k-points. A small v is a vacancy. For modes of heavier atoms, r²SCAN passed a check against 45 measured lines in semiconductors, with none in an oxide. It found no mode for one. Its harmonic values of the rest were 2.0% off on average and 9% at worst, and its changes between defects in one host were 8% off, with the right sign in 269 of the 270 that were over 3%. HSE06 was about 2% off, and PBEsol and RPBE 3 to 4% too low."}], "members": [{"member": "H_i(+1)", "note": "In r²SCAN it lies 325% above the host's phonon bands. The light atom with the largest share is H (94%), which is nearest to O at 0.98 Å and Hf at 2.35 Å.", "r²SCAN": 3485.0, "HSE06": 3551.0, "PBEsol": 3244.0, "RPBE": 3416.0}, {"member": "H_i(-1)", "note": "In r²SCAN it lies 87% above the host's phonon bands. The light atom with the largest share is H (98%), which is nearest to Hf at 1.97 Å and Hf at 1.99 Å.", "r²SCAN": 1538.0, "HSE06": 1510.0, "RPBE": 1528.0}, {"member": "Li_i(+1)", "note": "In r²SCAN no such mode was found."}, {"member": "B_i(+1)", "note": "In r²SCAN it lies 30% above the host's phonon bands. The light atom with the largest share is B (66%), which is nearest to O at 1.41 Å and O at 1.43 Å.", "r²SCAN": 1063.0, "HSE06": 1089.0, "PBEsol": 1038.0, "RPBE": 1043.0}, {"member": "B_i(+3)", "note": "In r²SCAN it lies 34% above the host's phonon bands. The light atom with the largest share is B (78%), which is nearest to O at 1.43 Å and O at 1.46 Å. Its form may be metastable in r²SCAN.", "r²SCAN": 1103.0, "HSE06": 1128.0, "PBEsol": 1083.0, "RPBE": 1083.0}, {"member": "B_i(-1)", "note": "In r²SCAN it lies 32% above the host's phonon bands. The light atom with the largest share is B (63%), which is nearest to O at 1.40 Å and Hf at 2.30 Å.", "r²SCAN": 1082.0, "HSE06": 1103.0, "PBEsol": 1076.0, "RPBE": 1058.0}, {"member": "C_i(+1)", "note": "In r²SCAN it lies 23% above the host's phonon bands. The light atom with the largest share is C (70%), which is nearest to O at 1.42 Å and O at 1.43 Å.", "r²SCAN": 1013.0, "HSE06": 1059.0, "PBEsol": 1009.0, "RPBE": 995.0}, {"member": "C_i(+2)", "note": "In r²SCAN it lies 55% above the host's phonon bands. The light atom with the largest share is C (64%), which is nearest to O at 1.31 Å and O at 1.33 Å.", "r²SCAN": 1274.0, "HSE06": 1332.0, "PBEsol": 1251.0, "RPBE": 1246.0}, {"member": "C_i(+4)", "note": "In r²SCAN it lies 34% above the host's phonon bands. The light atom with the largest share is C (80%), which is nearest to O at 1.39 Å and O at 1.39 Å. Its form may be metastable in r²SCAN.", "r²SCAN": 1100.0, "HSE06": 1158.0, "PBEsol": 1080.0, "RPBE": 1064.0}, {"member": "N_i(+1)", "note": "In r²SCAN it lies 6% above the host's phonon bands. The light atom with the largest share is N (51%), which is nearest to O at 1.46 Å and O at 1.53 Å.", "r²SCAN": 872.0, "HSE06": 945.0, "PBEsol": 865.0, "RPBE": 840.0}, {"member": "N_i(+2)", "note": "In r²SCAN it lies 33% above the host's phonon bands. The light atom with the largest share is N (63%), which is nearest to O at 1.36 Å and O at 1.38 Å.", "r²SCAN": 1090.0, "HSE06": 1169.0, "PBEsol": 1075.0, "RPBE": 1058.0}, {"member": "N_i(+3)", "note": "In r²SCAN it lies 54% above the host's phonon bands. The light atom with the largest share is N (58%), which is nearest to O at 1.26 Å and O at 1.28 Å.", "r²SCAN": 1267.0, "HSE06": 1408.0, "PBEsol": 1244.0, "RPBE": 1222.0}, {"member": "N_i(-1)", "note": "In r²SCAN it lies 8% above the host's phonon bands. The light atom with the largest share is N (52%), which is nearest to O at 1.50 Å and Hf at 2.09 Å. Its form may be metastable in r²SCAN.", "r²SCAN": 886.0, "HSE06": 942.0, "PBEsol": 886.0, "RPBE": 849.0}, {"member": "N_i(0)", "note": "In r²SCAN it lies 21% above the host's phonon bands. The light atom with the largest share is N (48%), which is nearest to O at 1.40 Å and Hf at 2.19 Å.", "r²SCAN": 996.0, "HSE06": 1078.0, "PBEsol": 1007.0, "RPBE": 967.0}, {"member": "O_i(+2)", "note": "In r²SCAN no such mode was found."}, {"member": "O_i(-2)", "note": "In r²SCAN no such mode was found."}, {"member": "O_i(0)", "note": "In r²SCAN it lies 13% above the host's phonon bands. The light atom with the largest share is O (49%), which is nearest to O at 1.48 Å and Hf at 2.18 Å.", "r²SCAN": 925.0, "HSE06": 1008.0, "PBEsol": 915.0}, {"member": "F_i(-1)", "note": "In r²SCAN no such mode was found."}], "agreement": {"margin": 10.0, "all methods": {"on_each_member's_sign": {"agree": 14, "disagree": 0}, "on_each_pair's_order": {"agree": 82, "disagree": 4, "too_close_to_tell": 5}}, "HSE06 against r²SCAN": {"on_each_member's_sign": {"agree": 14, "disagree": 0}, "on_each_pair's_order": {"agree": 84, "disagree": 2, "too_close_to_tell": 5}, "mean_difference": 56.1, "mean_absolute_difference_as_percent_of_the_mean_size": 4.8, "mean_absolute_difference_in_changes_between_members_as_percent_of_their_mean_size": 8.4}, "PBEsol against r²SCAN": {"on_each_member's_sign": {"agree": 13, "disagree": 0}, "on_each_pair's_order": {"agree": 70, "disagree": 0, "too_close_to_tell": 8}, "mean_difference": -29.5, "mean_absolute_difference_as_percent_of_the_mean_size": 2.5, "mean_absolute_difference_in_changes_between_members_as_percent_of_their_mean_size": 9.2}, "RPBE against r²SCAN": {"on_each_member's_sign": {"agree": 13, "disagree": 0}, "on_each_pair's_order": {"agree": 72, "disagree": 0, "too_close_to_tell": 6}, "mean_difference": -30.8, "mean_absolute_difference_as_percent_of_the_mean_size": 2.4, "mean_absolute_difference_in_changes_between_members_as_percent_of_their_mean_size": 3.0}}}]}